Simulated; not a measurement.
{"property": "local vibrational modes of a defect", "host": "α-quartz SiO₂", "formula": "SiO2", "defect": "Al on a site of Si paired with an interstitial Li", "symbol": "Al_Si–Li_i", "charge": "0", "space_group_of_the_host": "P3_221", "series": ["Local modes of Al on a site of Si paired with another defect, in α-quartz SiO₂", "Local modes of Al_Si–Li_i in α-quartz SiO₂, by charge", "Local modes of Al_Si–Li_i(0) across hosts"], "method": "Every value is calculated by DFT, and not measured, in the plane-wave PAW program VASP 6.6.1, and is in the meta-GGA r²SCAN unless it's under another method's name. The cell has 72 sites, on the lattice of r²SCAN in our DFT code, with one mean-value k-point, a cutoff of 500 eV and the PAW files Al, Li_sv_GW, O_GW_new and Si. Each run began with a rough one in PBEsol. The form and spin that it starts from were the lowest at this charge in HSE06, in a search of many sites, shapes and spins in our DFT code, on an earlier build, in which this charge is stable for some Fermi levels. That leaves out states whose carrier spreads into the host's bands. Such a search misses a lower form in about 4% of cases. r²SCAN relaxed that start, and moved the light atom (Al#1) by ±0.02 Å along three axes. The other force constants began as the perfect supercell's in r²SCAN, with guessed springs for new bonds. Those that a local mode needs were then calculated, by further moves along it, until at least 95% of it lay along calculated moves. That analysis is by our own code. To compare methods, the screened hybrid HSE06 and the GGAs PBEsol and RPBE were each set to relax the defect in that cell, and to move it there along the highest of those modes, up to three (only the highest of a degenerate set), allowing for a small change in their shape. All keep that one lattice. Each method's own would change its values. There is no dispersion term, spin–orbit coupling, temperature or zero-point expansion of the lattice.", "lab_check": "For modes of heavier atoms, r²SCAN passed a check against 45 measured lines in semiconductors, with none in an oxide. It found no mode for one. Its harmonic values of the rest were 2.0% off on average and 9% at worst, and its changes between defects in one host were 8% off, with the right sign in 269 of the 270 that were over 3%. HSE06 was about 2% off, and PBEsol and RPBE 3 to 4% too low. Over both H and heavier atoms, 45 isotope shifts were 4.6% off. Most of the measured lines were read in abstracts, reviews and tables, and no mode in a gap of the host's bands was among them.", "known_error": "In 95 defects in oxides, nitrides and other crystals with wide gaps, a cell of about twice this size changed local modes by 0.5% on average and 2.6% at most, but for one that relaxed otherwise. A 2×2×2 k-mesh changed those of about 120 defects by 0.2% on average and 3% at most. Harder PAW files at 950 eV changed 115 defects' modes by 0.5% on average and 7% at most. Moving every atom changed three defects' by at most 0.2%. A mode near a band's edge can count as local in one cell and not in another, and one can be missed if it's weakly localised, above all in a gap, or if it lies mostly on a displaced neighbour. Under 1,000 cm⁻¹ HSE06's values, which come from its forces, are now and then rough. ", "definitions": "A local mode here lies outside the perfect crystal's phonon bands (over 1% above their top, or in a gap and 2.5% clear of them), and has at least 30% of its kinetic energy on the light atoms and their neighbours. The defect's other atoms may have modes of their own, which are given apart, and only where they were calculated and lie over 2% above the bands. The point group is that of the atoms within about 3 Å of the defect, to 0.05 Å. Modes that it makes degenerate are given as one, at their mean, since the cell's shape and its k-points can split them, and can lower the point group too. Wavenumbers are harmonic unless they're called anharmonic, and are for each element's commonest isotope. Whether a mode shows in infrared absorption or Raman scattering isn't calculated. A light atom's force constants and own wavenumbers are with every other atom held, along its three principal axes, and aren't lines of a spectrum. Its quartiles are those of the wavenumbers among which its kinetic energy along that axis is shared once all atoms move. Inside the host's bands these are rough, since they rest mostly on the perfect crystal's force constants, and are no sharp lines. A small v is a vacancy.", "structure_in_r²SCAN": {"shape": "One Li lies between the sites, with 4 O at 1.91 to 2.00 Å, 1 Al at 2.58 Å and 1 Si at 2.60 Å. One Al lies on a 4-fold site of Si, with 4 O at 1.70 to 1.77 Å and 1 Li at 2.58 Å. Those two atoms are 2.58 Å apart.", "point_group": "C2", "atoms_Å": {"Al#1": "0.000 0.000 0.000", "O#2": "-0.939 -1.251 -0.676", "O#3": "-0.939 1.249 0.678", "O#4": "1.196 -0.644 1.137", "O#5": "1.193 0.644 -1.139", "Li#6": "2.583 0.000 -0.003", "Si#7": "1.620 -2.022 1.830", "Si#8": "1.620 2.023 -1.831"}, "largest_force_left_eV/Å": 0.008}, "electrons_in_r²SCAN": {"net_spin_μB": 0, "least_gap_within_one_spin_at_the_k_point_eV": 6.79, "energies_of_other_net_spins_above_it_unrelaxed_eV": {"2 μB": 6.95}}, "top_of_the_host's_phonon_bands_in_r²SCAN": "1226 cm⁻¹, from the force constants of a perfect cell of 144 sites. Those lack the long-range field of the longest longitudinal optical waves, which may lie higher, or in a gap. Without that field a gap among the optical bands can also close, and a mode in it then isn't listed.", "local_modes": [{"r²SCAN_wavenumber_cm⁻¹": 1018, "degeneracy": 1, "lies": "in the gap between the host's phonon bands, from 861 to 1062 cm⁻¹", "motion": "It's mostly a motion of other atoms, with under a tenth of its kinetic energy on Al#1.", "shares_of_its_kinetic_energy": {"O#4": 0.32, "O#5": 0.32, "Si#7": 0.14, "Si#8": 0.14}, "moves_for_a_longest_of_1": {"Al#1": "0.00 -0.08 0.12", "O#4": "-0.39 0.78 -0.49", "O#5": "0.39 0.78 -0.49", "Si#7": "0.20 -0.41 0.20", "Si#8": "-0.20 -0.41 0.20"}, "changes_of_bonds_with_those_moves": {"Al#1–O#5": 0.97, "Al#1–O#4": -0.97}, "by_method_cm⁻¹": {"r²SCAN": 1018, "HSE06": 1027, "PBEsol": 997, "RPBE": 983}, "methods'_range_as_%_of_their_mean": 4.4}], "light_atoms_in_r²SCAN": [{"atom": "Al#1", "neighbours_Å": {"O#3": 1.704, "O#2": 1.704, "O#5": 1.771, "O#4": 1.771, "Li#6": 2.583}, "principal_axes": [{"axis": "0.00 0.89 0.46", "force_constant_eV/Å²": 39.1, "own_wavenumber_cm⁻¹": 628, "quartiles_cm⁻¹": [290, 630, 770]}, {"axis": "1.00 0.00 0.00", "force_constant_eV/Å²": 33.4, "own_wavenumber_cm⁻¹": 580, "quartiles_cm⁻¹": [240, 590, 700]}, {"axis": "0.00 0.46 -0.89", "force_constant_eV/Å²": 21.9, "own_wavenumber_cm⁻¹": 469, "quartiles_cm⁻¹": [250, 360, 590]}]}], "bonds_by_method_Å": {"mean from Al#1 to O#3, O#2, O#5 and O#4": {"r²SCAN": 1.737, "HSE06": 1.734, "PBEsol": 1.744, "RPBE": 1.751}}, "host_crystal": {"primitive_cell_Å": ["4.9192 0.0000 0.0000", "-2.4596 4.2602 0.0000", "0.0000 0.0000 5.4160"], "supercell_matrices": {"72 sites": [[-1, -2, -1], [1, 2, -1], [2, 0, -1]]}}, "run_times": ["r²SCAN relaxation, force constants and local modes, in VASP, in the small cell (73 atoms): 2,389 s on 16 vCPUs (AMD EPYC).", "HSE06 relaxation and displacements, in VASP, in the small cell (73 atoms): 1,342 s on 16 vCPUs (AMD EPYC).", "PBEsol relaxation and displacements, in VASP, in the small cell (73 atoms): 235 s on 16 vCPUs (AMD EPYC).", "RPBE relaxation and displacements, in VASP, in the small cell (73 atoms): 275 s on 16 vCPUs (AMD EPYC).", "r²SCAN single point at another spin, in VASP, in the small cell (73 atoms): 284 s on 16 vCPUs (Intel Xeon)."]}